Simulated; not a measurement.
{"material": "P-6m2 TaN(10-10) on F-43m ScNiSb(110)", "family": "metals on semiconductors and insulators", "design": {"substrate": "ScNiSb", "film": "TaN P-6m2", "fit": 1}, "method": "One abrupt interface between two stoichiometric slabs in vacuum, at 0 K, with the film strained to the substrate. Indices are on the axes of each space group's standard setting. Each crystal was relaxed beforehand in r²SCAN+rVV10 in VASP. The learned potential PET-MAD ranked its faces and endings, and with D3 chose the arrangement, and but for magnetic metals and some other magnets set the film's thinning and inner displacements and each slab's far face, which DFT holds as they are. r²SCAN+rVV10 in our DFT code (PAW, 480 eV, dipole correction) relaxed up to 6 Å on each side of the interface, and the same atoms of each slab alone, for up to three pairs of endings. The values are those of the pair with the highest work of separation less the cost of its two cuts, which is the potential's less what the bare slabs gain in DFT. Band edges are those of the unstrained bulk crystals in HSE06, plus any spin–orbit shift from r²SCAN in VASP, lined up by the atoms' potentials in each slab's middle, and followed to the interface along any field there.", "check_against_measurements": {"summary": "The barriers were compared with published measurements on 249 pairs, whatever face was measured and with a pair's two barriers related by its measured gap, and were 0.45 eV off for electrons and 0.53 for holes (root mean square), with the largest misses on wide gaps. Their differences between two substrates under one metal beat predicting none, though for electrons only narrowly without the gaps of over 5 eV, but those between two metals on one substrate didn't: they were 0.44 eV off against 0.38, though 70% of those measured at 0.2 eV or more had the right sign. The works were compared with those of 62 pairs, mostly from liquid drops on ceramics or glass and then raised by 28% (the median by which the solid metals' calculated surface energies exceed their liquids' measured surface tensions), and were 0.76 J/m² too high on average, most of all on nitrides, SiC and diamond, and their differences were worse than predicting none (1.04 against 0.54 J/m²). The dipole is unchecked. Where two metals' barriers were calculated to differ by 0.65 eV or more, the measured difference was typically a third of that, so a ranking of metals is the calculation's, and may not hold in real contacts. The 25 electron barriers that were calculated at 0.6 eV or less, with 1.5 eV or more for holes, were 0.5 eV too low on average. About a fifth of the library was added after this comparison: most of its magnets, ordered alloys and semimetals, every crystal of over 24 atoms, and those with Pr, Nd or a noble gas. Eleven electron barriers with those metals, seven of them Cr's, were then 0.77 eV off, or 0.43 without Cr on BN, which was 2.2 eV too low. Three more were stopped unfinished.", "properties": {"electron barrier": {"bar": "missed, with an error in a change of substrate of 0.63 eV, against a bar of 0.40 and 1.31 for predicting no change", "least_change_taken_as_resolved": "0.65 eV"}, "hole barrier": {"bar": "missed, with an error in a change of substrate of 0.80 eV, against a bar of 0.40 and 1.71 for predicting no change", "least_change_taken_as_resolved": "0.8 eV"}}, "failed": {"a barrier's change between two metals on one substrate": "an error of 0.44 eV, against a bar of 0.40 and 0.38 for predicting no change", "work of separation": "an error in a change of 1.04 J/m², against a bar of 0.45 and 0.54 for predicting no change"}}, "known_limit": "Against measurements of liquid metals on crystals with a gap, this method's works of separation did worse than predicting no change. They are those of ideal, clean faces, and can be many times the measured ones, above all on diamond, SiC and nitrides. Our DFT code often warns that a k-mesh, which is shifted off Γ, lacks the crystal's symmetry. For 107 bulk crystals with that warning, the HSE06 gaps were within 0.1 eV of VASP's. Its effect on the slabs is untested.", "warnings": ["Nothing tests how far the two crystals would react in time, or whether this interface could be grown. Other faces, endings or oxygen contents can give very different values."], "substrate": {"formula": "ScNiSb", "space_group": "F-43m", "lattice_lengths_A": [6.066, 6.066, 6.066], "face": "(110)", "cells_in_the_ending": 1, "outer_planes_before_relaxing": "ScNiSb, ScNiSb at 2.1 Å", "on_the_relaxed_bare_face": "each element's outermost atom lies at a depth of 0.0 Å for Sb, 0.2 Å for Sc and 0.3 Å for Ni", "hse06_gap_eV": 0.36, "r2scan_rvv10_gap_without_spin_orbit_coupling_eV": 0.35, "spin_orbit_coupling_included": true, "bare_ionisation_energy_eV": 4.02, "bare_electron_affinity_eV": 3.66}, "film": {"formula": "TaN", "space_group": "P-6m2", "lattice_lengths_A": [2.931, 2.931, 2.881], "face": "(10-10)", "cells_in_the_ending": 1, "outer_planes_before_relaxing": "N, Ta at 0.8 Å, N at 2.5 Å", "on_the_relaxed_bare_face": "each element's outermost atom lies at a depth of 0.0 Å for N and 0.6 Å for Ta", "note": "The lattice lengths are the unstrained crystal's, and the bare levels the strained film's.", "bare_work_function_eV": 5.39}, "fit": "6 cells of TaN(10-10) on 2 of ScNiSb(110), with [1-210] along [001], in 52.0 Å² and 126 atoms; the film is strained by +3.5% and −0.7% in the plane and −0.6% along its normal", "values": {"electron_barrier_eV": 0.2, "hole_barrier_eV": 0.16, "work_of_separation_J_per_m2": 1.76, "shortest_distance_across_A": 2.05, "interface_dipole_eV": 1.53}, "standard_errors": {}, "definitions": {"electron_barrier_eV": "The substrate's conduction edge less the Fermi level.", "hole_barrier_eV": "The Fermi level less the substrate's valence edge.", "work_of_separation_J_per_m2": "The energy to part the interface into two relaxed slabs, with the film still strained.", "shortest_distance_across_A": "The shortest distance between an atom of the substrate and one of the film.", "interface_dipole_eV": "How far joining raises the film's levels against the substrate's, from where a common vacuum level puts them."}, "search": ["the learned potential PET-MAD, with D3's dispersion, relaxed 32 placings, and has a work of separation of 1.74 J/m² for this one", "ScNiSb ends, before relaxing and in one cell of its face, in ScNiSb, ScNiSb at 2.1 Å", "TaN ends, before relaxing and in one cell of its face, in N, Ta at 0.8 Å, N at 2.5 Å"], "other_endings": [], "bonding": "shortest distance across 2.05 Å (N–Ni, the film's atom first); contacts within 1.17 times their covalent radii and 0.7 Å of both atoms' shortest: N–Ni 3.8 per nm² at 2.05 Å, N–Sc 5.8 per nm² at 2.08–2.33 Å, N–Sb 1.9 per nm² at 2.45 Å, Ta–Sc 1.9 per nm² at 2.85 Å, Ta–Sb 1.9 per nm² at 3.11 Å", "structure": {"cell_A": [[0.0, 6.066, 0.0], [-8.578, 0.0, 0.0], [0.0, 0.0, 48.0]], "symbols": "Sc Ni Sb Sc Ni Sb Sc Ni Sb Sc Ni Sb Sc Ni Sb Sc Ni Sb Sc Ni Sb Sc Ni Sb Sc Ni Sb Sc Ni Sb Sc Ni Sb Sc Ni Sb Sc Ni Sb Sc Ni Sb Sc Ni Sb Sc Ni Sb Sc Ni Sb Sc Ni Sb Sc Ni Sb Sc Ni Sb Sc Ni Sb Sc Ni Sb Ta N Ta N Ta N Ta N Ta N Ta N Ta N Ta N Ta N Ta N Ta N Ta N Ta N Ta N Ta N Ta N Ta N Ta N Ta N Ta N Ta N Ta N Ta N Ta N Ta N Ta N Ta N Ta N Ta N Ta N", "substrate_atoms": 66, "positions_from_the_learned_potential_A": [[-4.29, 6.03, 7.05], [-2.14, 4.45, 7.15], [-4.29, 3.01, 6.84], [-2.14, 3.03, 9.1], [-4.29, 1.51, 9.14], [-2.15, 0.01, 9.13], [-4.29, 0.0, 11.26], [-2.15, 4.55, 11.26], [-4.29, 3.03, 11.26], [-2.14, 3.03, 13.39], [-4.29, 1.52, 13.39], [-2.14, 0.0, 13.39], [-4.29, 6.07, 15.53], [-2.14, 4.55, 15.53], [-4.29, 3.03, 15.53], [-2.14, 3.03, 17.68], [-4.29, 1.52, 17.68], [-2.14, 0.0, 17.68], [-4.29, 0.0, 19.82], [-2.14, 4.55, 19.82], [-4.29, 3.03, 19.82], [-2.14, 3.03, 21.96], [-4.29, 1.52, 21.96], [-2.14, 0.0, 21.96], [-4.29, 6.05, 24.1], [-2.15, 4.55, 24.11], [-4.29, 3.02, 24.07], [-2.11, 3.02, 26.19], [-4.29, 1.5, 26.14], [-2.17, 6.06, 26.3], [-4.28, 0.41, 28.54], [-2.26, 4.56, 28.53], [-4.29, 3.18, 28.07], [-8.58, 6.03, 7.05], [-6.43, 4.45, 7.15], [-8.58, 3.01, 6.84], [-6.43, 3.03, 9.1], [-0.0, 1.51, 9.14], [-6.43, 0.01, 9.13], [-8.58, 0.0, 11.26], [-6.43, 4.55, 11.26], [-0.0, 3.03, 11.26], [-6.43, 3.03, 13.39], [0.0, 1.52, 13.39], [-6.43, 0.0, 13.39], [0.0, 6.07, 15.53], [-6.43, 4.55, 15.53], [0.0, 3.03, 15.53], [-6.43, 3.03, 17.68], [0.0, 1.52, 17.68], [-6.43, 0.0, 17.68], [0.0, 0.0, 19.82], [-6.43, 4.55, 19.82], [0.0, 3.03, 19.82], [-6.43, 3.03, 21.96], [0.0, 1.52, 21.96], [-6.43, 0.0, 21.96], [-8.58, 6.06, 24.12], [-6.44, 4.55, 24.11], [-0.0, 3.04, 24.06], [-6.47, 3.01, 26.19], [-0.0, 1.5, 26.14], [-6.41, 6.05, 26.31], [-0.0, 0.23, 28.42], [-6.32, 4.56, 28.53], [-0.0, 3.21, 28.2], [-7.15, 5.38, 41.16], [-0.0, 3.87, 40.36], [-7.15, 3.86, 38.68], [-0.01, 2.35, 37.83], [-7.15, 5.38, 36.16], [-0.0, 3.86, 35.32], [-7.15, 3.86, 33.63], [-0.0, 2.32, 32.81], [-7.14, 2.33, 31.07], [-0.0, 3.84, 30.53], [-7.15, 2.35, 41.16], [-0.0, 0.83, 40.36], [-7.15, 0.83, 38.68], [-0.01, 5.38, 37.83], [-7.15, 2.35, 36.16], [-0.0, 0.83, 35.32], [-7.15, 0.82, 33.63], [-0.0, 5.38, 32.85], [-7.14, 5.36, 31.1], [-8.58, 0.78, 30.43], [-1.43, 5.38, 41.16], [-2.86, 3.87, 40.36], [-1.43, 3.86, 38.68], [-2.87, 2.35, 37.83], [-1.43, 5.38, 36.16], [-2.86, 3.86, 35.32], [-1.43, 3.86, 33.63], [-2.86, 2.34, 32.79], [-1.44, 2.33, 31.06], [-2.8, 3.92, 30.38], [-1.43, 2.35, 41.16], [-2.86, 0.83, 40.36], [-1.43, 0.83, 38.68], [-2.87, 5.38, 37.83], [-1.43, 2.35, 36.16], [-2.86, 0.83, 35.32], [-1.43, 0.83, 33.63], [-2.86, 5.38, 32.83], [-1.44, 5.36, 31.1], [-2.91, 0.82, 30.35], [-4.29, 5.38, 41.16], [-5.72, 3.87, 40.36], [-4.29, 3.86, 38.68], [-5.72, 2.35, 37.83], [-4.29, 5.38, 36.16], [-5.72, 3.86, 35.32], [-4.29, 3.86, 33.62], [-5.73, 2.34, 32.79], [-4.29, 2.34, 30.99], [-5.78, 3.92, 30.38], [-4.29, 2.35, 41.16], [-5.72, 0.83, 40.36], [-4.29, 0.83, 38.68], [-5.72, 5.38, 37.83], [-4.29, 2.35, 36.16], [-5.72, 0.83, 35.32], [-4.29, 0.83, 33.63], [-5.72, 5.38, 32.83], [-4.29, 5.36, 31.15], [-5.67, 0.82, 30.35]], "relaxed_positions_A": [[-4.29, 6.03, 7.05], [-2.14, 4.45, 7.15], [-4.29, 3.01, 6.84], [-2.14, 3.03, 9.1], [-4.29, 1.51, 9.14], [-2.15, 0.01, 9.13], [-4.29, 0.0, 11.26], [-2.15, 4.55, 11.26], [-4.29, 3.03, 11.26], [-2.14, 3.03, 13.39], [-4.29, 1.52, 13.39], [-2.14, 0.0, 13.39], [-4.29, 6.07, 15.53], [-2.14, 4.55, 15.53], [-4.29, 3.03, 15.53], [-2.14, 3.03, 17.68], [-4.29, 1.52, 17.68], [-2.14, 0.0, 17.68], [-4.29, 0.0, 19.82], [-2.14, 4.55, 19.82], [-4.29, 3.03, 19.82], [-2.14, 3.03, 21.96], [-4.29, 1.52, 21.96], [-2.14, 0.0, 21.96], [-4.29, 6.05, 24.1], [-2.14, 4.55, 24.11], [-4.29, 3.02, 24.07], [-2.12, 3.0, 26.2], [-4.29, 1.49, 26.16], [-2.18, 6.04, 26.32], [-4.29, 0.45, 28.57], [-2.26, 4.52, 28.56], [-4.29, 3.18, 28.07], [-8.58, 6.03, 7.05], [-6.43, 4.45, 7.15], [-8.58, 3.01, 6.84], [-6.43, 3.03, 9.1], [-0.0, 1.51, 9.14], [-6.43, 0.01, 9.13], [-8.58, 0.0, 11.26], [-6.43, 4.55, 11.26], [-0.0, 3.03, 11.26], [-6.43, 3.03, 13.39], [0.0, 1.52, 13.39], [-6.43, 0.0, 13.39], [0.0, 6.07, 15.53], [-6.43, 4.55, 15.53], [0.0, 3.03, 15.53], [-6.43, 3.03, 17.68], [0.0, 1.52, 17.68], [-6.43, 0.0, 17.68], [0.0, 0.0, 19.82], [-6.43, 4.55, 19.82], [0.0, 3.03, 19.82], [-6.43, 3.03, 21.96], [0.0, 1.52, 21.96], [-6.43, 0.0, 21.96], [-8.58, 6.06, 24.13], [-6.44, 4.55, 24.11], [-0.0, 3.03, 24.08], [-6.45, 3.0, 26.2], [-0.0, 1.49, 26.21], [-6.4, 6.04, 26.32], [-0.0, 0.17, 28.44], [-6.32, 4.52, 28.56], [-0.0, 3.23, 28.22], [-7.15, 5.4, 41.18], [-0.0, 3.88, 40.38], [-7.15, 3.88, 38.7], [-0.0, 2.36, 37.85], [-7.15, 5.4, 36.18], [-0.0, 3.88, 35.34], [-7.15, 3.88, 33.66], [-0.0, 2.34, 32.82], [-7.14, 2.35, 31.1], [-0.0, 3.85, 30.59], [-7.15, 2.37, 41.18], [-0.0, 0.85, 40.38], [-7.15, 0.85, 38.7], [-0.0, 5.4, 37.85], [-7.15, 2.36, 36.18], [-0.0, 0.85, 35.34], [-7.15, 0.85, 33.66], [-0.0, 5.4, 32.84], [-7.14, 5.38, 31.13], [-8.58, 0.8, 30.43], [-1.43, 5.4, 41.18], [-2.86, 3.88, 40.38], [-1.43, 3.88, 38.7], [-2.86, 2.36, 37.85], [-1.43, 5.4, 36.18], [-2.86, 3.88, 35.34], [-1.43, 3.88, 33.66], [-2.86, 2.36, 32.8], [-1.44, 2.35, 31.1], [-2.8, 3.94, 30.45], [-1.43, 2.37, 41.18], [-2.86, 0.85, 40.38], [-1.43, 0.85, 38.7], [-2.86, 5.4, 37.85], [-1.43, 2.36, 36.18], [-2.86, 0.85, 35.34], [-1.43, 0.85, 33.66], [-2.86, 5.4, 32.84], [-1.44, 5.38, 31.13], [-2.93, 0.84, 30.41], [-4.29, 5.4, 41.18], [-5.72, 3.88, 40.38], [-4.29, 3.88, 38.7], [-5.72, 2.36, 37.85], [-4.29, 5.4, 36.18], [-5.72, 3.88, 35.34], [-4.29, 3.88, 33.66], [-5.73, 2.36, 32.8], [-4.29, 2.35, 31.07], [-5.78, 3.94, 30.45], [-4.29, 2.37, 41.18], [-5.72, 0.85, 40.38], [-4.29, 0.85, 38.7], [-5.72, 5.4, 37.85], [-4.29, 2.36, 36.18], [-5.72, 0.85, 35.34], [-4.29, 0.86, 33.66], [-5.72, 5.4, 32.84], [-4.29, 5.37, 31.18], [-5.66, 0.84, 30.41]], "largest_force_eV_per_A": 0.024}, "run_times": ["structure search with the learned potential PET-MAD and D3 (126 atoms): 128 s on 16 vCPUs (Intel Xeon).", "r²SCAN+rVV10 potentials and edges of a bulk crystal in our DFT code (3 atoms): 5 s on 16 vCPUs (AMD EPYC).", "HSE06 band edges of a bulk crystal in our DFT code (3 atoms): 17 s on 16 vCPUs (AMD EPYC).", "r²SCAN+rVV10 relaxation of a slab in our DFT code, 3 runs (60 to 126 atoms): 47 to 418 s each on 16 vCPUs (AMD EPYC).", "r²SCAN+rVV10 single point of a slab in our DFT code, 3 runs (60 to 126 atoms): 74 to 304 s each on 16 vCPUs (AMD EPYC, Intel Xeon)."]}